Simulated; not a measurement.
{"formula": "Ag6TaVSe8", "space_group": "P-4m2", "property": "effective masses", "method": {"name": "r²SCAN+rVV10 without spin–orbit coupling or phonons, as the bare bands' conductivity masses, averaged over each edge's carriers at 300 K", "program": "The DFT code and BoltzTraP2 26.3.1"}, "notes": ["A carrier's mass is the harmonic mean over directions.", "The distance to the next band is the least at one k-point, among the states within 0.1 eV of the edge.", "Spin–orbit coupling on its heavy atoms can change the masses markedly.", "Spin–orbit coupling splits a degenerate valence top, and can make the holes' density-of-states mass lighter.", "The calculated cell is nearly 8 copies of a smaller one. That folds the bands, so the next band can be the same one, brought from another wavevector.", "The remaining notes are on the crystal's structure and ground state.", "r²SCAN+rVV10 puts Cu's and Ag's filled d levels too high, so such a compound's gap is typically 0.6 to 1.1 eV too narrow, and can close."], "caution": "Some of these results are doubtful; see the notes after them.", "structure": {"cell": {"a": 8.651, "c": 6.121}, "sites": [["Ag", "1a", 0, 0, 0], ["Ag", "1b", 0.5, 0.5, 0], ["Ag", "4i", 0.2489, 0.2489, 0.5], ["Ta", "1c", 0.5, 0.5, 0.5], ["V", "1d", 0, 0, 0.5], ["Se", "4j", 0.2249, 0, 0.2743], ["Se", "4k", 0.2661, 0.5, 0.2669]], "relaxed_in": "r²SCAN+rVV10", "starting_structure": "a guess, made by putting other elements into another crystal's structure, and relaxing or resizing it with learned potentials"}, "values": {"electron_mass_mₑ": 4.1, "electron_masses_by_direction_mₑ": {"in the ab plane": 9.7, "along c": 1.9}, "electron_density_of_states_mass_mₑ": 5.4, "effective_density_of_conduction_states_at_300_K_per_cm3": 3.2e+20, "distance_to_the_next_conduction_band_eV": 0.0, "hole_mass_mₑ": 0.73, "hole_masses_by_direction_mₑ": {"in the ab plane": 0.76, "along c": 0.68}, "hole_density_of_states_mass_mₑ": 1.8, "effective_density_of_valence_states_at_300_K_per_cm3": 6.1e+19, "distance_to_the_next_valence_band_eV": 0.0}, "ground_state": {"method": "r²SCAN+rVV10", "program": "dft", "energy_above_hull_meV_per_atom": 44, "magnetic_order": "none"}, "notes_on_the_results": {"notes": ["Two bands meet at the valence top, to within 5 meV.", "The gap of these bands, 0.89 eV, is well under HSE06's with spin–orbit coupling, 1.64, so their edges may be other states than the real ones, or have other shapes.", "A check of the slopes at some points suggests that the interpolation makes the electrons about 10% too heavy."], "on_the_method": {"known_error": "We have no test on bands as narrow as its electrons', whose masses depend strongly on the functional, and whose real carriers often hop as small polarons."}}, "run_times": {"this_property": ["r²SCAN+rVV10 single point with band energies, 6 runs (16 atoms, 54 k-points): from 17 s (bands at 24 k-points) to 1.9 min (bands at 320 k-points) on 16 vCPUs (AMD EPYC), summing to 6.7 min.", "BoltzTraP2, band interpolation and Boltzmann transport (16 atoms, 5 bands, 469 irreducible k-points): 11 s on 4 vCPUs (AMD EPYC).", "Together these used 1.8 vCPU-hours."]}}